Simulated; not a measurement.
{"property": "wetting of a surface by a metal: the energies of its first pseudomorphic layers", "metal": "Ta", "substrate": "Rh(110)", "series": ["Whole layers on Rh(110), by the metal", "Whole layers of Ta, by the substrate"], "slab": "The slab was cut from the bulk crystal, and its lowest 3 atoms are held. Its cell has 11 atoms.", "method": "Plane-wave PAW DFT, with a dipole correction, a 18×13 k-mesh shifted off Γ and 0.15 eV of Gaussian smearing, from which the energies are extrapolated to none. r²SCAN+rVV10 (cutoff 450 eV) chose the structures. PBEsol (420 eV), rev-vdW-DF2 (420 eV) and RPBE (420 eV) relaxed those again wherever they give a value, with no wider search. Each of these has its own lattice constant. In the DFT code each final energy had a search for lower electronic states with collinear spins, which doesn't try every magnetic order. There is no spin–orbit, zero-point or thermal term, and no vibrations were calculated. The free atom is in each method's lowest state, which needn't be the real atom's.", "search": "Each layer has one atom in the face's smallest cell. It was relaxed from each deep hollow of the best stack so far. The stacks of two and three were also built whole on the clean slab, with each layer in either of its two deepest places, and relaxed. Each method then relaxed the best again from a shifted start with no symmetry, while the other places may be saddles. The buried layer began as the first, with its atom and the substrate's top one swapped. The face's smallest cell allows nothing with a longer period, such as a slightly denser or looser layer, a dislocation, a ripple, or an alloy or antiferromagnetic order within a layer, any of which could lie lower. The clean face is unreconstructed too, which favours wetting where the real one reconstructs.", "definitions": "A layer's energy is the best stack's with it less the best without it, for each atom, over the unstrained bulk metal. If the first is negative, a whole layer is lower than large islands on this bare surface, so the metal wets it in equilibrium. If it's positive, this pseudomorphic layer alone doesn't wet.", "known_errors": "This method missed our own mark against measurements. In r²SCAN+rVV10 the first layer's sign gave the observed growth in 29 of 35 pairs, and wrongly said 'wets' in 1 and 'does not wet' in 5, while guessing that metals alone are wetted gets 29. Most of the latter misses are cobalt's. Real growth needn't be in equilibrium, and no nitride or carbide was among those pairs. On twelve of their own faces, metals' layers, which should be zero, were within 0.04 eV of it (about 1% of their cohesive energies). The smallest cell can hold a layer that isn't stable. ", "doubts": ["Some of these results are doubtful; see the notes after them."], "layers'_energies_over_the_bulk_metal_eV": {"layer 1": {"r²SCAN+rVV10": -0.57, "PBEsol": -0.52, "rev-vdW-DF2": -0.5, "RPBE": -0.39}, "layer 2": {"r²SCAN+rVV10": 0.4, "PBEsol": 0.3, "rev-vdW-DF2": 0.28, "RPBE": 0.35}, "layer 3": {"r²SCAN+rVV10": 0.22, "PBEsol": 0.22, "rev-vdW-DF2": 0.19, "RPBE": 0.17}}, "agreement_on_the_sign": {"layer 1": "all 4 methods agree", "layer 2": "all 4 methods agree", "layer 3": "all 4 methods agree"}, "first_layer's_change_of_the_surface_energy_J_per_m2": {"r²SCAN+rVV10": -0.9, "PBEsol": -0.82, "rev-vdW-DF2": -0.79, "RPBE": -0.6}, "first_layer's_binding_against_free_atoms_eV": {"r²SCAN+rVV10": 8.87, "PBEsol": 9.45, "rev-vdW-DF2": 8.76, "RPBE": 7.87}, "first_layer_buried_under_the_substrate's_top_layer_over_lying_on_it_eV": {"r²SCAN+rVV10": -0.98, "PBEsol": -0.96, "rev-vdW-DF2": -1.0, "RPBE": -1.06}, "free_atom's_unpaired_electrons": {"r²SCAN+rVV10": 3.0, "PBEsol": 3.0, "rev-vdW-DF2": 3.0, "RPBE": 3.0}, "bulk_metal_cohesive_energy_eV": {"r²SCAN+rVV10": 8.31, "PBEsol": 8.93, "rev-vdW-DF2": 8.26, "RPBE": 7.48}, "in_r²SCAN+rVV10": {"surface_cell_ang": [[2.679, 0.0], [0.0, 3.788]], "bulk_metal": "bcc, with a = 3.294 Å", "principal_strains_of_the_layers_percent": {"against fcc (110) at the same volume per atom": [-8.7, -8.7]}, "clean_slab": {"work_function_eV": 4.58}, "with 1 layer": {"neighbours_beneath_from_the_first_layer_up": ["4 Rh at 2.63 Å and 1 Rh at 2.64 Å, and straight above Rh at a depth of 2.64 Å"], "bader_charges_from_the_first_layer_up_e": [0.89], "Hirshfeld_moments_from_the_first_layer_up_muB": [0.67], "top_layer's_d_band_centre_within_-10_to_8_eV_of_the_Fermi_level_eV": 0.53, "work_function_eV": 4.07, "atoms_ang": ["Rh 0.000 0.000 2.000", "Rh 1.339 1.894 3.339", "Rh 0.000 0.000 4.679", "Rh 1.339 1.894 6.030", "Rh 0.000 0.000 7.336", "Rh 1.339 1.894 8.682", "Rh 0.000 0.000 10.017", "Rh 1.339 1.894 11.350", "Rh 0.000 0.000 12.714", "Rh 1.339 1.894 14.076", "Rh 0.000 0.000 15.486", "Ta 1.339 1.894 16.715"]}, "with 2 layers": {"neighbours_beneath_from_the_first_layer_up": ["4 Rh at 2.70 Å and 1 Rh at 2.76 Å, and straight above Rh at a depth of 2.76 Å", "4 Ta at 2.89 Å and 1 Rh at 3.09 Å, and straight above Rh at a depth of 3.09 Å"], "bader_charges_from_the_first_layer_up_e": [0.7, 0.03], "Hirshfeld_moments_from_the_first_layer_up_muB": [-0.01, 0.36], "top_layer's_d_band_centre_within_-10_to_8_eV_of_the_Fermi_level_eV": 1.03, "work_function_eV": 4.23, "atoms_ang": ["Rh 0.000 0.000 2.000", "Rh 1.339 1.894 3.339", "Rh 0.000 0.000 4.679", "Rh 1.339 1.894 6.033", "Rh 0.000 0.000 7.334", "Rh 1.340 1.894 8.690", "Rh 0.000 0.000 10.023", "Rh 1.340 1.894 11.343", "Rh 0.001 0.000 12.723", "Rh 1.341 1.894 14.053", "Rh 0.002 0.000 15.434", "Ta 1.342 1.894 16.814", "Ta 2.682 3.788 18.529"]}, "with 3 layers": {"neighbours_beneath_from_the_first_layer_up": ["4 Rh at 2.68 Å and 1 Rh at 2.73 Å, and straight above Rh at a depth of 2.73 Å", "4 Ta at 2.91 Å and 1 Rh at 3.10 Å, and straight above Rh at a depth of 3.10 Å", "4 Ta at 2.83 Å, and straight above Ta at a depth of 3.38 Å"], "bader_charges_from_the_first_layer_up_e": [0.79, 0.03, -0.02], "Hirshfeld_moments_from_the_first_layer_up_muB": [-0.01, 0.01, 0.42], "top_layer's_d_band_centre_within_-10_to_8_eV_of_the_Fermi_level_eV": 0.96, "work_function_eV": 4.16, "atoms_ang": ["Rh 0.000 0.000 2.000", "Rh 1.339 1.894 3.339", "Rh 0.000 0.000 4.679", "Rh 1.340 1.894 6.033", "Rh 0.001 0.000 7.334", "Rh 1.341 1.894 8.689", "Rh 0.002 0.000 10.020", "Rh 1.341 1.894 11.344", "Rh 0.002 0.000 12.722", "Rh 1.342 1.894 14.056", "Rh 0.002 0.000 15.458", "Ta 1.341 1.894 16.791", "Ta 2.680 3.788 18.555", "Ta 4.020 5.682 20.175"]}, "with the buried layer": {"top_atoms_ang": ["Rh 0.000 0.000 12.720", "Rh 1.339 1.894 14.078", "Ta 0.000 0.000 15.468", "Rh 1.339 1.894 16.834"]}}, "notes_on_the_results": {"doubts": ["The clean slab is magnetic in r²SCAN+rVV10, which may be an artefact, and the energies there include whatever of that magnetism the metal quenches."]}, "run_times": ["r²SCAN+rVV10 relaxation of a bulk metal in the DFT code, 2 runs (1 atoms): 9 to 12 s each on 8 vCPUs (AMD EPYC).", "r²SCAN+rVV10 relaxation of a clean slab (11 atoms): 296 s on 16 vCPUs (AMD EPYC).", "r²SCAN+rVV10 relaxation of whole layers, with the search for lower states, in the DFT code, 16 runs (12 to 14 atoms): 314 to 5,115 s each on 8 vCPUs (AMD EPYC, AMD EPYC 9755, Intel Xeon).", "r²SCAN+rVV10 relaxation of whole layers from a shifted start, with no symmetry, in the DFT code, 4 runs (12 to 14 atoms): 137 to 227 s each on 8 vCPUs (AMD EPYC).", "PBEsol relaxation of a bulk metal in the DFT code, 2 runs (1 atoms): 8 s each on 8 vCPUs (AMD EPYC).", "PBEsol relaxation of a clean slab (11 atoms): 32 s on 16 vCPUs (AMD EPYC).", "PBEsol relaxation of whole layers, with the search for lower states, in the DFT code, 4 runs (12 to 14 atoms): 84 to 182 s each on 8 vCPUs (AMD EPYC).", "PBEsol relaxation of whole layers from a shifted start, with no symmetry, in the DFT code, 4 runs (12 to 14 atoms): 56 to 136 s each on 8 vCPUs (AMD EPYC).", "rev-vdW-DF2 relaxation of a bulk metal in the DFT code, 2 runs (1 atoms): 8 to 11 s each on 8 vCPUs (AMD EPYC).", "rev-vdW-DF2 relaxation of a clean slab (11 atoms): 38 s on 16 vCPUs (AMD EPYC).", "rev-vdW-DF2 relaxation of whole layers, with the search for lower states, in the DFT code, 4 runs (12 to 14 atoms): 95 to 194 s each on 8 vCPUs (AMD EPYC).", "rev-vdW-DF2 relaxation of whole layers from a shifted start, with no symmetry, in the DFT code, 4 runs (12 to 14 atoms): 66 to 183 s each on 8 vCPUs (AMD EPYC).", "RPBE relaxation of a bulk metal in the DFT code, 2 runs (1 atoms): 8 to 9 s each on 8 vCPUs (AMD EPYC).", "RPBE relaxation of a clean slab (11 atoms): 40 s on 16 vCPUs (AMD EPYC).", "RPBE relaxation of whole layers, with the search for lower states, in the DFT code, 4 runs (12 to 14 atoms): 117 to 291 s each on 8 vCPUs (AMD EPYC).", "RPBE relaxation of whole layers from a shifted start, with no symmetry, in the DFT code, 4 runs (12 to 14 atoms): 71 to 299 s each on 8 vCPUs (AMD EPYC).", "r²SCAN+rVV10 single point of a clean slab, with the search for lower states, in the DFT code (11 atoms): 188 s on 16 vCPUs (AMD EPYC).", "r²SCAN+rVV10 states of a free atom in the DFT code (1 atoms): 49 s on 8 vCPUs (AMD EPYC).", "PBEsol single point of a clean slab, with the search for lower states, in the DFT code (11 atoms): 56 s on 16 vCPUs (AMD EPYC).", "PBEsol states of a free atom in the DFT code (1 atoms): 16 s on 8 vCPUs (AMD EPYC).", "rev-vdW-DF2 single point of a clean slab, with the search for lower states, in the DFT code (11 atoms): 64 s on 16 vCPUs (AMD EPYC).", "rev-vdW-DF2 states of a free atom in the DFT code (1 atoms): 31 s on 8 vCPUs (AMD EPYC).", "RPBE single point of a clean slab, with the search for lower states, in the DFT code (11 atoms): 69 s on 16 vCPUs (AMD EPYC).", "RPBE states of a free atom in the DFT code (1 atoms): 17 s on 8 vCPUs (AMD EPYC)."]}